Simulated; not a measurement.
{"formula": "BaAgF5", "space_group": "P-1", "property": "effective masses", "method": {"name": "r²SCAN without spin–orbit coupling or phonons, as the bare bands' conductivity masses, averaged over each edge's carriers at 300 K", "program": "The DFT code and BoltzTraP2 26.3.1"}, "notes": ["A carrier's mass is the harmonic mean over directions.", "The distance to the next band is the least at one k-point, among the states within 0.1 eV of the edge.", "Values are capped at 50 mₑ. A heavier mass is only rough, and the interpolation's noise can make it far too light.", "Coordinates of k are in the reciprocal axes of the conventional cell.", "The remaining notes are on the crystal's structure and ground state.", "In our tests on oxides and fluorides of Cu or Ag that is beyond divalent, the gap in r²SCAN was typically 45 to 65% narrower than HSE06's, which may itself be too wide."], "caution": "Some of these results are doubtful; see the notes after them.", "structure": {"cell": {"a": 4.646, "b": 6.231, "c": 7.628, "alpha": 89.76, "beta": 104.97, "gamma": 91.71}, "sites": [["Ag", "2i", -0.0047, 0.295, 0.1582], ["Ba", "2i", 0.3233, 0.2053, 0.6689], ["F", "2i", 0.2034, 0.9856, 0.3686], ["F", "2i", 0.2179, 0.4937, 0.3455], ["F", "2i", 0.2525, 0.8906, 0.0208], ["F", "2i", 0.2475, 0.3624, -0.0024], ["F", "2i", 0.2719, 0.7484, 0.6883]], "relaxed_in": "r²SCAN", "starting_structure": "a guess, made by putting other elements into another crystal's structure, and relaxing or resizing it with learned potentials"}, "values": {"electron_mass_mₑ": 16, "electron_masses_by_direction_mₑ": {"at 4° from [10−1]": 7.8, "at 26° from [111]": 21, "at 22° from [1−11]": "over 50"}, "electron_density_of_states_mass_mₑ": 17, "effective_density_of_conduction_states_at_300_K_per_cm3": 1.7e+21, "conduction_bottom_at": "zone-boundary point k = (0.5, 0, 0)", "distance_to_the_next_conduction_band_eV": 0.02, "hole_mass_mₑ": 4.1, "hole_masses_by_direction_mₑ": {"at 6° from [01−1]": 1.6, "at 6° from a": 14, "at 13° from [011]": "over 50"}, "hole_density_of_states_mass_mₑ": 7.9, "effective_density_of_valence_states_at_300_K_per_cm3": 5.6e+20, "valence_top_at": "zone-boundary point k = (0.5, 0, 0)", "distance_to_the_next_valence_band_eV": 0.14}, "ground_state": {"method": "r²SCAN", "program": "dft", "energy_above_hull_meV_per_atom": 7, "magnetic_order": "none"}, "notes_on_the_results": {"notes": ["Electrons, whose edge lies at the zone-boundary point k = (0.5, 0, 0): 7.81 mₑ at 4° from [10−1], 21.0 at 26° from [111] and 130 at 22° from [1−11], with a harmonic mean of 16.4. Their density-of-states mass, with all bands and valleys, is 16.8 mₑ. At the edge's own wavevector, the next band lies 0.23 eV higher. Among the states within 0.1 eV of the edge, that vertical distance falls to about 0.02 eV.", "Holes, whose edge lies at the zone-boundary point k = (0.5, 0, 0): 1.58 mₑ at 6° from [01−1], 13.8 at 6° from a and 55 at 13° from [011], with a harmonic mean of 4.14. Their density-of-states mass, with all bands and valleys, is 7.94 mₑ. At the edge's own wavevector, the next band lies 0.26 eV lower. Among the states within 0.1 eV of the edge, that vertical distance falls to about 0.14 eV.", "The gap of these bands, 1.45 eV, is well under HSE06's with spin–orbit coupling, 2.98, so their edges may be other states than the real ones, or have other shapes."], "on_the_method": {"known_error": "We have no test on bands as narrow as its electrons' and holes', whose masses depend strongly on the functional, and whose real carriers often hop as small polarons."}}, "run_times": {"this_property": ["r²SCAN single point with band energies, 5 runs (14 atoms, 48 k-points): from 12 s (bands at 299 k-points) to 16 s (bands at 136 k-points) on 16 vCPUs (AMD EPYC), summing to 66 s.", "r²SCAN single point with band energies (14 atoms, 48 k-points, bands at 1 k-point): 13 s on 4 vCPUs (AMD EPYC).", "BoltzTraP2, band interpolation and Boltzmann transport (14 atoms, 4 bands, 665 irreducible k-points): 13 s on 4 vCPUs (AMD EPYC).", "Together these used 19 vCPU-minutes."]}}